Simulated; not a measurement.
{"series": "Guests at the Σ3 (112)[1-10] symmetric tilt boundary of Rh (fcc)", "what_changes": "the guest", "about": "These values are gathered from the members' own records, and the series may have further members that aren't given here. A pair of members is compared in the methods that have both. The methods disagree on it if two put it in opposite orders, each by more than any stated margin, and it's otherwise too close to tell if one is within that margin. Signs are counted likewise. A percentage is null where the mean size is within the margin. Agreement between methods doesn't show that they're right.", "quantities": [{"quantity": "segregation energy, in eV: the guest's lowest form at the boundary less its lowest in the bulk, so negative where it's bound", "methods_and_checks": [{"for": ["H", "B", "C", "N", "O", "F", "Mg", "Al", "Si", "P", "S", "Cl", "Ti", "Ni", "Cu", "Zn", "Ge", "Zr", "Nb", "Mo", "Ru", "Pd", "Ag", "In", "Sn", "Hf", "Ta", "W", "Pt"], "about": "r²SCAN relaxations, from a learned potential's search, with the other methods as single points on those structures, scaled to their own lattices. They're at 0 K, with one guest in a small periodic cell. In our tests on 14 cases in metals, twice the area moved the lowest segregation energy by 0.04 eV on average (6% of the mean size, and at most 0.20 eV), and the change in the work of separation by 0.05 eV on average (5% of the mean size, and at most 0.39 eV). Harder searches on other potentials found a form over 0.05 eV lower, in the bulk or at the boundary, in none of 40 random cases, and on the faces in 1 of 40. This sort missed its lab check, of segregation energies in metals. Differences between guests' enthalpies in one metal were off by 0.43 eV, or 139% of their measured size. The median of three of our higher-energy boundaries stood for a polycrystal. Ours is the lowest site's energy at 0 K, while a measurement is made hot, and averages over many sites."}, {"for": ["Cr", "Mn", "Co"], "about": "r²SCAN relaxations, from a learned potential's search, with the other methods as single points on those structures, scaled to their own lattices. They're at 0 K, with one guest in a small periodic cell. In our tests on 14 cases in metals, twice the area moved the lowest segregation energy by 0.04 eV on average (6% of the mean size, and at most 0.20 eV), and the change in the work of separation by 0.05 eV on average (5% of the mean size, and at most 0.39 eV). Harder searches on other potentials found a form over 0.05 eV lower, in the bulk or at the boundary, in none of 40 random cases, and on the faces in 1 of 40. This sort missed its lab check, of segregation energies in metals. Differences between guests' enthalpies in one metal were off by 0.43 eV, or 139% of their measured size. The median of three of our higher-energy boundaries stood for a polycrystal. Ours is the lowest site's energy at 0 K, while a measurement is made hot, and averages over many sites."}], "members": [{"member": "H", "r²SCAN": -0.29, "PBEsol": -0.25, "RPBE": -0.22}, {"member": "B", "r²SCAN": -1.08, "PBEsol": -1.25, "RPBE": -0.95}, {"member": "C", "r²SCAN": -0.46, "PBEsol": -0.55, "RPBE": -0.34}, {"member": "N", "r²SCAN": -0.79, "PBEsol": -0.74, "RPBE": -0.65}, {"member": "O", "r²SCAN": -1.0, "PBEsol": -1.14, "RPBE": -0.9}, {"member": "F", "r²SCAN": -1.05, "PBEsol": -1.04, "RPBE": -0.96}, {"member": "Mg", "r²SCAN": -0.17, "PBEsol": -0.23, "RPBE": -0.2}, {"member": "Al", "r²SCAN": -0.09, "PBEsol": -0.12, "RPBE": -0.09}, {"member": "Si", "r²SCAN": -0.41, "PBEsol": -0.43, "RPBE": -0.4}, {"member": "P", "r²SCAN": -1.41, "PBEsol": -1.29, "RPBE": -1.4}, {"member": "S", "r²SCAN": -1.24, "PBEsol": -1.33, "RPBE": -1.16}, {"member": "Cl", "r²SCAN": -1.16, "PBEsol": -1.12, "RPBE": -1.04}, {"member": "Ti", "r²SCAN": -0.1, "PBEsol": -0.09, "RPBE": -0.09}, {"member": "Cr", "r²SCAN": -0.03, "PBEsol": -0.04, "RPBE": -0.03}, {"member": "Mn", "r²SCAN": -0.04, "PBEsol": -0.02, "RPBE": -0.03}, {"member": "Co", "r²SCAN": -0.12, "PBEsol": -0.16, "RPBE": -0.11}, {"member": "Ni", "r²SCAN": -0.13, "PBEsol": -0.18, "RPBE": -0.14}, {"member": "Cu", "r²SCAN": -0.15, "PBEsol": -0.17, "RPBE": -0.12}, {"member": "Zn", "r²SCAN": -0.11, "PBEsol": -0.14, "RPBE": -0.1}, {"member": "Ge", "r²SCAN": -0.34, "PBEsol": -0.35, "RPBE": -0.31}, {"member": "Zr", "r²SCAN": -0.36, "PBEsol": -0.42, "RPBE": -0.34}, {"member": "Nb", "r²SCAN": -0.11, "PBEsol": -0.12, "RPBE": -0.1}, {"member": "Mo", "r²SCAN": -0.07, "PBEsol": -0.07, "RPBE": -0.06}, {"member": "Ru", "r²SCAN": -0.02, "PBEsol": -0.02, "RPBE": -0.02}, {"member": "Pd", "r²SCAN": -0.19, "PBEsol": -0.18, "RPBE": -0.18}, {"member": "Ag", "r²SCAN": -0.38, "PBEsol": -0.37, "RPBE": -0.36}, {"member": "In", "r²SCAN": -0.36, "PBEsol": -0.42, "RPBE": -0.37}, {"member": "Sn", "r²SCAN": -0.31, "PBEsol": -0.38, "RPBE": -0.31}, {"member": "Hf", "r²SCAN": -0.21, "PBEsol": -0.3, "RPBE": -0.23}, {"member": "Ta", "r²SCAN": -0.1, "PBEsol": -0.11, "RPBE": -0.09}, {"member": "W", "r²SCAN": -0.06, "PBEsol": -0.07, "RPBE": -0.06}, {"member": "Pt", "r²SCAN": -0.11, "PBEsol": -0.11, "RPBE": -0.1}], "agreement": {"margin": 0.05, "PBEsol against r²SCAN": {"on_each_member's_sign": {"agree": 29, "disagree": 0, "too_close_to_tell": 3}, "on_each_pair's_order": {"agree": 399, "disagree": 1, "too_close_to_tell": 96}, "mean_difference": -0.0238, "mean_absolute_difference_as_percent_of_the_mean_size": 11.1, "mean_absolute_difference_in_changes_between_members_as_percent_of_their_mean_size": 14.6}, "RPBE against r²SCAN": {"on_each_member's_sign": {"agree": 29, "disagree": 0, "too_close_to_tell": 3}, "on_each_pair's_order": {"agree": 400, "disagree": 0, "too_close_to_tell": 96}, "mean_difference": 0.0309, "mean_absolute_difference_as_percent_of_the_mean_size": 9.1, "mean_absolute_difference_in_changes_between_members_as_percent_of_their_mean_size": 11.5}}}, {"quantity": "change in the ideal work of separation, in eV for each guest, when the boundary is parted into two free faces, with the guest in its lowest form on or just under either face", "methods_and_checks": [{"for": ["H", "B", "C", "N", "O", "F", "Mg", "Al", "Si", "P", "S", "Cl", "Ti", "Ni", "Cu", "Zn", "Ge", "Zr", "Nb", "Mo", "Ru", "Pd", "Ag", "In", "Sn", "Hf", "Ta", "W", "Pt"], "about": "r²SCAN relaxations, from a learned potential's search, with the other methods as single points on those structures, scaled to their own lattices. They're at 0 K, with one guest in a small periodic cell. In our tests on 14 cases in metals, twice the area moved the lowest segregation energy by 0.04 eV on average (6% of the mean size, and at most 0.20 eV), and the change in the work of separation by 0.05 eV on average (5% of the mean size, and at most 0.39 eV). Harder searches on other potentials found a form over 0.05 eV lower, in the bulk or at the boundary, in none of 40 random cases, and on the faces in 1 of 40. This sort passed its lab check, of the sign of a guest's effect on cohesion in metals. Most of those measurements are loose, and the size of the change is unchecked."}, {"for": ["Cr", "Mn", "Co"], "about": "r²SCAN relaxations, from a learned potential's search, with the other methods as single points on those structures, scaled to their own lattices. They're at 0 K, with one guest in a small periodic cell. In our tests on 14 cases in metals, twice the area moved the lowest segregation energy by 0.04 eV on average (6% of the mean size, and at most 0.20 eV), and the change in the work of separation by 0.05 eV on average (5% of the mean size, and at most 0.39 eV). Harder searches on other potentials found a form over 0.05 eV lower, in the bulk or at the boundary, in none of 40 random cases, and on the faces in 1 of 40. This sort passed its lab check, of the sign of a guest's effect on cohesion in metals. Most of those measurements are loose, and the size of the change is unchecked."}], "members": [{"member": "H", "r²SCAN": -0.62, "PBEsol": -0.57, "RPBE": -0.57}, {"member": "B", "r²SCAN": 0.13, "PBEsol": 0.26, "RPBE": 0.2}, {"member": "C", "r²SCAN": -0.7, "PBEsol": -0.62, "RPBE": -0.67}, {"member": "N", "r²SCAN": -1.64, "PBEsol": -1.68, "RPBE": -1.7}, {"member": "O", "r²SCAN": -2.35, "PBEsol": -2.58, "RPBE": -2.57}, {"member": "F", "r²SCAN": -3.21, "PBEsol": -3.51, "RPBE": -3.23}, {"member": "Mg", "r²SCAN": -0.76, "PBEsol": -0.95, "RPBE": -0.51}, {"member": "Al", "r²SCAN": -0.28, "PBEsol": -0.32, "RPBE": -0.19}, {"member": "Si", "r²SCAN": -0.44, "PBEsol": -0.47, "RPBE": -0.33}, {"member": "P", "r²SCAN": -1.11, "PBEsol": -1.14, "RPBE": -0.91}, {"member": "S", "r²SCAN": -2.48, "PBEsol": -2.41, "RPBE": -2.26}, {"member": "Cl", "r²SCAN": -4.17, "PBEsol": -4.1, "RPBE": -4.09}, {"member": "Ti", "r²SCAN": -0.21, "PBEsol": -0.2, "RPBE": -0.19}, {"member": "Cr", "r²SCAN": -0.2, "PBEsol": -0.17, "RPBE": -0.17}, {"member": "Mn", "r²SCAN": -0.35, "PBEsol": -0.09, "RPBE": -0.11}, {"member": "Co", "r²SCAN": -0.16, "PBEsol": -0.04, "RPBE": -0.08}, {"member": "Ni", "r²SCAN": -0.17, "PBEsol": -0.14, "RPBE": -0.11}, {"member": "Cu", "r²SCAN": -0.45, "PBEsol": -0.53, "RPBE": -0.47}, {"member": "Zn", "r²SCAN": -0.63, "PBEsol": -0.75, "RPBE": -0.63}, {"member": "Ge", "r²SCAN": -1.01, "PBEsol": -1.04, "RPBE": -0.9}, {"member": "Zr", "r²SCAN": -0.17, "PBEsol": -0.2, "RPBE": -0.03}, {"member": "Nb", "r²SCAN": -0.15, "PBEsol": -0.15, "RPBE": -0.16}, {"member": "Mo", "r²SCAN": -0.13, "PBEsol": -0.14, "RPBE": -0.13}, {"member": "Ru", "r²SCAN": -0.03, "PBEsol": -0.03, "RPBE": -0.03}, {"member": "Pd", "r²SCAN": -0.5, "PBEsol": -0.51, "RPBE": -0.5}, {"member": "Ag", "r²SCAN": -1.09, "PBEsol": -1.12, "RPBE": -1.09}, {"member": "In", "r²SCAN": -1.21, "PBEsol": -1.34, "RPBE": -1.12}, {"member": "Sn", "r²SCAN": -1.38, "PBEsol": -1.47, "RPBE": -1.22}, {"member": "Hf", "r²SCAN": -0.1, "PBEsol": -0.13, "RPBE": 0.02}, {"member": "Ta", "r²SCAN": -0.17, "PBEsol": -0.17, "RPBE": -0.17}, {"member": "W", "r²SCAN": -0.16, "PBEsol": -0.16, "RPBE": -0.16}, {"member": "Pt", "r²SCAN": -0.27, "PBEsol": -0.27, "RPBE": -0.27}], "agreement": {"margin": 0.05, "PBEsol against r²SCAN": {"on_each_member's_sign": {"agree": 30, "disagree": 0, "too_close_to_tell": 2}, "on_each_pair's_order": {"agree": 431, "disagree": 11, "too_close_to_tell": 54}, "mean_difference": -0.0178, "mean_absolute_difference_as_percent_of_the_mean_size": 8.6, "mean_absolute_difference_in_changes_between_members_as_percent_of_their_mean_size": 11.5}, "RPBE against r²SCAN": {"on_each_member's_sign": {"agree": 29, "disagree": 0, "too_close_to_tell": 3}, "on_each_pair's_order": {"agree": 426, "disagree": 9, "too_close_to_tell": 61}, "mean_difference": 0.0569, "mean_absolute_difference_as_percent_of_the_mean_size": 9.4, "mean_absolute_difference_in_changes_between_members_as_percent_of_their_mean_size": 10.7}}}]}